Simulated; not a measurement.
{"material": "amorphous Ge₃₀Te₇₀", "family": "chalcogenide glasses", "design": {"Ge": 30, "As": 0, "Sb": 0, "Si": 0, "Ga": 0, "chalcogens": {"Te": 100}}, "nominal_atomic_percent": {"Ge": 30, "Te": 70.0}, "method": "One small cell of this glass, which a learned potential quenched from the melt. r²SCAN-D3 in the DFT code relaxed the atoms without spin, in a cell whose volume the potential had set, and HSE06 was run on the result. A gap lies between a cell's highest filled and lowest empty levels at Γ. The gap without tail states leaves about four orbitals per hundred atoms out of each band. The formation energy is from the elements' crystals, with no correction. The quench is many orders of magnitude faster than any real melt's, and the glass has no hydrogen or pores, so a deposited film may be denser or lighter. This composition may crystallise or unmix when it is really melted. In tests r²SCAN-D3 lowered the potential's resting cells by 20 to 75 meV/atom, so the potential's structures are approximate.", "check_against_measurements": "None of these values has been checked against measurements.", "atoms_in_the_cell": {"Ge": 24, "Te": 56}, "shows_crystalline_order": false, "formation_energy_ev_per_atom": 0.053, "r2scan_gap_ev": 0.404, "r2scan_gap_without_tail_states_ev": 0.832, "hse06_gap_ev": 0.625, "hse06_gap_without_tail_states_ev": 1.125, "relaxation": {"converged": true, "steps": 11, "energy_change_ev": -1.83, "largest_force_left_ev_per_angstrom": 0.034}, "structure_from_the_learned_potential": {"cubic_cell_side_angstrom": 14.069, "positions_angstrom": {"Ge": [[5.932, 1.96, 11.829], [0.471, 7.908, 2.563], [10.879, 13.819, 4.928], [3.401, 0.73, 4.715], [6.599, 1.989, 3.813], [0.1, 13.457, 3.748], [2.382, 11.348, 0.149], [2.68, 0.411, 10.865], [6.702, 7.287, 0.471], [10.035, 8.341, 8.895], [0.486, 0.594, 6.984], [12.189, 6.942, 6.67], [5.213, 7.961, 5.854], [4.073, 6.617, 3.1], [8.143, 5.415, 11.144], [1.8, 6.11, 6.327], [5.162, 0.399, 1.284], [8.459, 13.537, 9.286], [13.016, 10.06, 0.309], [0.377, 12.068, 11.17], [8.831, 2.298, 6.762], [9.844, 3.669, 9.932], [5.168, 3.903, 8.565], [10.999, 10.416, 9.944]], "Te": [[8.881, 13.821, 0.733], [7.125, 11.5, 10.245], [9.403, 11.598, 4.419], [2.865, 2.191, 12.851], [10.86, 2.489, 13.75], [8.612, 5.682, 13.737], [5.564, 4.719, 11.234], [0.127, 0.364, 10.004], [11.132, 2.21, 7.938], [0.804, 1.826, 4.395], [3.032, 11.848, 11.42], [3.959, 6.704, 7.813], [2.889, 13.496, 6.954], [3.555, 9.004, 4.074], [0.482, 4.197, 7.601], [11.914, 3.951, 11.672], [4.796, 2.939, 5.476], [13.569, 9.912, 10.037], [7.774, 7.8, 10.08], [0.318, 8.276, 6.231], [2.555, 0.331, 0.944], [10.818, 12.644, 8.619], [6.854, 9.893, 6.51], [2.182, 12.071, 3.031], [0.868, 4.584, 13.944], [13.223, 12.45, 5.979], [5.154, 11.021, 8.334], [9.158, 2.466, 4.166], [11.814, 6.451, 9.247], [6.461, 13.366, 13.354], [5.91, 13.481, 3.617], [7.37, 0.141, 7.021], [4.849, 10.545, 0.994], [10.062, 8.403, 6.278], [2.011, 3.93, 9.938], [12.264, 4.801, 5.161], [5.954, 2.869, 1.445], [11.938, 13.794, 2.368], [13.008, 2.335, 1.418], [8.649, 1.456, 11.066], [11.106, 8.618, 13.325], [8.897, 11.201, 1.76], [12.785, 9.959, 2.876], [13.307, 12.516, 13.487], [7.733, 4.497, 7.67], [1.357, 6.047, 11.627], [4.314, 6.2, 0.548], [1.231, 8.776, 14.014], [6.471, 6.076, 4.304], [9.826, 10.828, 12.24], [10.762, 5.934, 3.118], [4.867, 1.057, 9.479], [12.772, 6.228, 1.17], [6.101, 9.291, 12.95], [2.098, 5.106, 3.867], [7.619, 8.212, 2.767]]}}, "structure_relaxed_by_dft": {"cubic_cell_side_angstrom": 14.069, "positions_angstrom": {"Ge": [[5.872, 2.123, 12.051], [0.348, 7.749, 2.558], [10.991, 13.989, 4.974], [3.294, 0.715, 4.729], [6.506, 1.906, 3.853], [0.088, 13.382, 3.796], [2.436, 11.246, 0.277], [2.857, 0.428, 10.922], [6.661, 7.283, 0.354], [10.237, 8.448, 8.876], [0.363, 0.53, 7.074], [12.108, 6.742, 6.67], [5.023, 7.897, 5.673], [3.844, 6.47, 2.896], [8.187, 5.476, 11.182], [1.738, 5.864, 6.121], [4.995, 0.402, 1.327], [8.72, 13.558, 9.32], [13.049, 9.924, 0.231], [0.53, 11.999, 11.243], [8.84, 2.422, 6.783], [9.804, 3.688, 10.128], [5.271, 3.978, 8.519], [11.266, 10.529, 9.874]], "Te": [[8.626, 13.555, 0.555], [7.523, 11.271, 9.985], [9.192, 12.015, 4.53], [2.914, 2.17, 12.871], [10.958, 2.189, 13.584], [8.658, 5.696, 13.757], [5.614, 4.977, 11.11], [0.296, 0.325, 10.2], [11.102, 2.467, 8.099], [0.605, 1.774, 4.538], [3.189, 11.927, 11.464], [3.839, 6.606, 7.615], [2.789, 13.46, 7.009], [3.195, 8.772, 4.014], [0.52, 4.041, 7.593], [11.989, 3.951, 11.696], [4.876, 2.837, 5.65], [13.794, 9.868, 10.013], [7.917, 7.818, 9.935], [0.214, 7.996, 5.919], [2.417, 0.277, 0.967], [11.262, 12.988, 8.904], [6.58, 10.0, 5.982], [2.283, 12.134, 3.067], [0.969, 4.905, 14.054], [13.119, 12.331, 5.942], [5.446, 11.352, 8.078], [9.012, 2.545, 4.17], [11.924, 6.493, 9.28], [6.172, 13.375, 13.316], [5.848, 13.394, 3.554], [7.602, 0.146, 7.056], [4.887, 10.398, 1.221], [10.201, 8.464, 6.252], [2.094, 3.978, 9.901], [11.838, 4.661, 5.101], [5.854, 2.846, 1.482], [11.991, 13.916, 2.374], [12.419, 2.75, 1.871], [8.59, 1.468, 11.153], [11.017, 8.578, 13.293], [9.346, 11.22, 1.901], [12.742, 9.912, 2.803], [13.364, 12.415, 13.487], [7.83, 4.647, 7.697], [1.447, 6.116, 11.611], [4.201, 6.226, 0.362], [1.247, 8.666, 14.022], [6.228, 5.934, 4.131], [10.1, 10.905, 12.149], [10.517, 6.342, 3.374], [5.045, 1.073, 9.624], [12.569, 6.006, 1.263], [6.403, 9.562, 13.142], [2.074, 4.788, 3.687], [7.473, 8.067, 2.763]]}}, "run_times": ["a learned potential's quench at 0.5 K/ps in LAMMPS, 4 melts to a run, 4 runs (400 atoms): 4,807 to 5,590 s each on 4 vCPUs (AMD EPYC).", "a learned potential's quench of 6 small cells in LAMMPS (80 atoms): 298 s on 4 vCPUs (AMD EPYC).", "r²SCAN-D3 relaxation, 6 runs (80 atoms): 121 to 449 s each on 16 vCPUs (AMD EPYC, Intel Xeon).", "r²SCAN-D3 single point, 6 runs (80 atoms): 13 to 29 s each on 16 vCPUs (AMD EPYC, Intel Xeon).", "HSE06 single point, 6 runs (80 atoms): 31 to 78 s each on 16 vCPUs (AMD EPYC, Intel Xeon)."]}